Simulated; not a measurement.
{"subject": "Diffusion of the Cu interstitial along the Σ5 (310)[001] symmetric tilt boundary of CuAl2 (θ phase)", "series": ["Interstitials diffusing along the Σ5 (310)[001] symmetric tilt boundary of CuAl2 (θ phase), in which the moving element changes", "Diffusion of the Cu interstitial along grain boundaries of CuAl2 (θ phase), in which the boundary changes"], "method": "Plane-wave PAW r²SCAN, at a cutoff of 450 eV, with no spin–orbit coupling, zero-point energy, tunnelling or entropy. The periodic cell has 168 sites and one defect, 9.6 Å from its images. Its size is fixed, as are the atoms at its second boundary, 13.4 Å away. The perfect crystal's cell has 96 sites, and meshes that are about as dense. A learned potential proposed the defect's forms and the hops between them, some of several atoms at once, within about 4.5 Å of the boundary. An optimiser of ours then relaxed on r²SCAN's forces the forms that might be lowest, and the forms and saddles of the lowest routes, aiming at 0.03 eV/Å, on 4 k-points and with a Gaussian smearing of 0.25 eV. Those runs had no spin. Hops in which atoms pass from site to site in a ring round the cell, or that take an antisite about half its width from the rest of the defect, were left out. Each relaxed hop was traced from end to end, in steps that move no atom by more than about 1 Å, so a short one may have no points but its ends and its top. No frequencies were calculated. Each energy is a single point on 23 k-points, with a search for lower electronic states, extrapolated from a smearing of 0.15 eV. There the program solves a few k-points and interpolates to the rest, and the search's trials take a coarser mesh. The other methods are such single points on r²SCAN's deciding structures, on 23 k-points, scaled to their own volume of CuAl2: PBEsol (360 eV, lengths × 1.0011) and RPBE (360 eV, lengths × 1.0199). Lengths, charges and moments are r²SCAN's. A route is a chain of hops that carries the defect on without end, at least partly along the named direction, and its migration barrier is its highest point over that defect's lowest form. Forms with Cu on the other element's site, beside an extra atom of that, were sought too, and a barrier counts from one if it's lowest. Hops to them weren't sought systematically, though any that turned up count, and that atom wasn't followed away. The clean boundary has the crystal's composition, and a strongly bound defect may mean that a real one doesn't. Each migration barrier counts from the lowest state in its own cell, so where the boundary binds the mover it can have a higher one than the crystal and still carry more.", "known_errors": "In random cases without a gap, a second search, twice as hard and on another potential, changed the easiest direction's value by 0.03 eV on average (2% of the mean value), and by over 0.1 eV in 4 of 32, and the other direction's by 0.02 eV on average (1% of the mean value), and by over 0.1 eV in 3 of 32. In tests, mostly of metals' grain boundaries, a new search in a cell of about twice the area changed the easiest direction's value by 0.15 eV on average (8% of the mean value), and by over 0.1 eV in 7 of 12, and the other direction's by 0.13 eV on average (6% of the mean value), and by over 0.1 eV in 3 of 11. One ordered boundary or interface at 0 K isn't a real one, which is more disordered and has many routes.", "lab_check": "Too few measurements could be compared to pass or fail our migration barriers in conducting compounds. The mean error of r²SCAN was 1.56 eV for 3 loosely measured activation energies of guests in films of TiN (205% of their size, with all of ours too high). Such measurements disagree widely, and a film may have open gaps between its grains.", "clean_boundary": {"method": "r²SCAN", "crystal": "θ phase", "sigma": 5, "disorientation_deg": 36.87, "energy_J_m2": 0.273, "excess_volume_A": 0.07, "work_of_separation_J_m2": 2.49, "roomiest_hole_radius_A": 1.96, "roomiest_hole_radius_in_the_bulk_A": 1.85, "repeat_in_coincidence_cells": 1, "found_by": "A search of 829 trials on interatomic potentials, ranked by the learned PET-MAD, varied the grains' slide, the boundary's number of atoms and its repeat, at the crystal's composition. r²SCAN relaxed the lowest candidates, and this is the lowest of those that ended soundly, or the simplest that ties with it."}, "in_the_perfect_crystal": [{"defect": "the Cu interstitial", "searched": {"PET-MAD": {"starts": 88, "forms": 2, "paths": 54}, "r²SCAN": {"forms": 2, "paths": 1}}, "forms": [{"form": "A", "atoms_between_sites": ["Cu"], "Cu_atom_farthest_off_a_site": {"neighbours_A": {"Al": [2.25, 2.27, 2.27, 2.5, 2.5], "Cu": [2.56, 2.56, 2.56, 2.57]}, "next_atom_beyond_those_A": 3.54, "Voronoi_volume_A3": 11.9, "from_the_nearest_Cu_site_A": 2.59, "Bader_charge_e": -2.01}, "host_atoms_well_off_their_sites": 1, "over_the_lowest_form_eV": {"r²SCAN": 0.0}}, {"form": "B", "atoms_between_sites": ["Al", "Al", "Cu", "Cu"], "Cu_atom_farthest_off_a_site": {"neighbours_A": {"Al": [2.26, 2.27, 2.29, 2.5, 2.58], "Cu": [2.49, 2.5, 2.54, 2.64]}, "next_atom_beyond_those_A": 3.76, "Voronoi_volume_A3": 12.2, "from_the_nearest_Cu_site_A": 2.44}, "host_atoms_well_off_their_sites": 2, "over_the_lowest_form_eV": {"r²SCAN": 1.67}}], "main_hops": [{"hop": 1, "between_forms": ["A", "A"], "atoms_that_move_A": [["Cu", 2.97]], "Cu_at_the_top": {"neighbours_A": {"Al": [2.22, 2.27, 2.32, 2.37, 2.8], "Cu": [2.56, 2.72]}, "next_atom_beyond_those_A": 2.92, "Voronoi_volume_A3": 13.4}, "top_over_its_two_ends_eV": {"r²SCAN": [0.74, 0.74]}, "top_over_the_lowest_form_eV": {"r²SCAN": 0.74}}], "lowest_route_in_any_direction": {"hops_in_a_repeat": 2, "repeat_A": 4.8, "highest_hop": 1, "migration_barrier_eV": {"r²SCAN": 0.74, "PBEsol": 0.68, "RPBE": 0.6}}}], "at_the_boundary": [{"defect": "the Cu interstitial", "searched": {"PET-MAD": {"starts": 342, "forms": 39, "paths": 887}, "r²SCAN": {"forms": 13, "paths": 8, "further_tops_looked_at": 7}}, "forms": [{"form": "A", "atoms_between_sites": ["Al", "Cu"], "Cu_atom_farthest_off_a_site": {"height_A": 1.45, "neighbours_A": {"Al": [2.41, 2.41, 2.45, 2.58, 2.6], "Cu": [2.52, 2.54]}, "next_atom_beyond_those_A": 2.94, "Voronoi_volume_A3": 13.5, "from_the_nearest_Cu_site_A": 2.42}, "host_atoms_well_off_their_sites": 2, "over_the_lowest_form_eV": {"r²SCAN": 0.0}}, {"form": "B", "atoms_between_sites": ["Cu"], "Cu_atom_farthest_off_a_site": {"height_A": 0.0, "neighbours_A": {"Al": [2.32, 2.32, 2.37, 2.49, 2.5], "Cu": [2.59, 2.59, 2.59, 2.59, 2.6, 2.61]}, "next_atom_beyond_those_A": 3.94, "Voronoi_volume_A3": 11.3, "from_the_nearest_Cu_site_A": 2.64, "Bader_charge_e": -1.67}, "host_atoms_well_off_their_sites": 1, "over_the_lowest_form_eV": {"r²SCAN": 0.19}}, {"form": "C", "atoms_between_sites": ["Al", "Al", "Cu"], "Cu_atom_farthest_off_a_site": {"height_A": 1.77, "neighbours_A": {"Al": [2.47, 2.55, 2.56, 2.57, 2.59, 2.99, 3.0], "Cu": [2.49, 2.51, 2.55, 2.56]}, "next_atom_beyond_those_A": 3.48, "Voronoi_volume_A3": 13.1, "from_the_nearest_Cu_site_A": 2.35}, "host_atoms_well_off_their_sites": 3, "over_the_lowest_form_eV": {"r²SCAN": 0.31}}, {"form": "D", "atoms_between_sites": ["Al", "Cu"], "Cu_atom_farthest_off_a_site": {"height_A": 0.0, "neighbours_A": {"Al": [2.4, 2.41, 2.43, 2.43, 2.46, 2.46], "Cu": [2.61, 2.61, 2.62, 2.62]}, "next_atom_beyond_those_A": 3.74, "Voronoi_volume_A3": 11.9, "from_the_nearest_Cu_site_A": 2.68}, "host_atoms_well_off_their_sites": 2, "over_the_lowest_form_eV": {"r²SCAN": 0.38}}, {"form": "E", "atoms_between_sites": ["Al", "Cu"], "Cu_atom_farthest_off_a_site": {"height_A": 1.46, "neighbours_A": {"Al": [2.3, 2.32, 2.33, 2.51, 2.52], "Cu": [2.47, 2.47, 2.52, 2.53]}, "next_atom_beyond_those_A": 3.75, "Voronoi_volume_A3": 11.7, "from_the_nearest_Cu_site_A": 2.43, "Bader_charge_e": -1.96}, "host_atoms_well_off_their_sites": 1, "over_the_lowest_form_eV": {"r²SCAN": 0.47}}, {"form": "F", "atoms_between_sites": ["Al", "Al", "Cu"], "Cu_atom_farthest_off_a_site": {"height_A": 0.0, "neighbours_A": {"Al": [2.25, 2.33, 2.38, 2.38, 2.51, 2.64, 2.64], "Cu": [2.66]}, "next_atom_beyond_those_A": 3.53, "Voronoi_volume_A3": 12.8, "from_the_nearest_Cu_site_A": 2.78}, "host_atoms_well_off_their_sites": 2, "over_the_lowest_form_eV": {"r²SCAN": 0.83}}, {"form": "G", "atoms_between_sites": ["Al", "Al", "Cu"], "Cu_atom_farthest_off_a_site": {"height_A": 0.0, "neighbours_A": {"Al": [2.27, 2.28, 2.36, 2.55, 2.55, 2.59, 2.59], "Cu": [2.93, 2.93]}, "next_atom_beyond_those_A": 3.61, "Voronoi_volume_A3": 13.1, "from_the_nearest_Cu_site_A": 3.0}, "host_atoms_well_off_their_sites": 3, "over_the_lowest_form_eV": {"r²SCAN": 0.99}}, {"form": "H", "atoms_between_sites": ["Cu"], "Cu_atom_farthest_off_a_site": {"height_A": 3.4, "neighbours_A": {"Al": [2.27, 2.28, 2.29, 2.5, 2.5], "Cu": [2.57, 2.58, 2.6, 2.61]}, "next_atom_beyond_those_A": 3.43, "Voronoi_volume_A3": 12.4, "from_the_nearest_Cu_site_A": 2.6, "Bader_charge_e": -1.88}, "host_atoms_well_off_their_sites": 1, "over_the_lowest_form_eV": {"r²SCAN": 1.03}}, {"form": "I", "atoms_between_sites": ["Cu"], "Cu_atom_farthest_off_a_site": {"height_A": 3.97, "neighbours_A": {"Al": [2.26, 2.26, 2.27, 2.5, 2.5], "Cu": [2.55, 2.55, 2.55, 2.56]}, "next_atom_beyond_those_A": 3.61, "Voronoi_volume_A3": 11.9, "from_the_nearest_Cu_site_A": 2.56}, "host_atoms_well_off_their_sites": 1, "over_the_lowest_form_eV": {"r²SCAN": 1.1}}, {"form": "J", "atoms_between_sites": ["Al", "Cu"], "Cu_atom_farthest_off_a_site": {"height_A": 1.87, "neighbours_A": {"Al": [2.33, 2.34, 2.44, 2.51, 2.51], "Cu": [2.43, 2.44, 2.57, 2.57]}, "next_atom_beyond_those_A": 3.58, "Voronoi_volume_A3": 12.4, "from_the_nearest_Cu_site_A": 2.37}, "host_atoms_well_off_their_sites": 2, "over_the_lowest_form_eV": {"r²SCAN": 1.16}}], "main_hops": [{"hop": 1, "between_forms": ["A", "F"], "atoms_that_move_A": [["Cu", 2.12], ["Al", 1.21], ["Al", 1.2], ["Al", 1.18]], "Cu_at_the_top": {"height_A": 0.79, "neighbours_A": {"Al": [2.3, 2.4, 2.41, 2.41, 2.44], "Cu": [2.56]}, "next_atom_beyond_those_A": 2.82, "Voronoi_volume_A3": 13.6}, "top_over_its_two_ends_eV": {"r²SCAN": [1.09, 0.26]}, "top_over_the_lowest_form_eV": {"r²SCAN": 1.09}}, {"hop": 2, "between_forms": ["G", "A"], "atoms_that_move_A": [["Cu", 1.83], ["Al", 1.53], ["Al", 1.51]], "Cu_at_the_top": {"height_A": 0.74, "neighbours_A": {"Al": [2.29, 2.35, 2.4, 2.41, 2.44, 2.79], "Cu": [2.58]}, "next_atom_beyond_those_A": 3.03, "Voronoi_volume_A3": 13.6}, "top_over_its_two_ends_eV": {"r²SCAN": [0.14, 1.13]}, "top_over_the_lowest_form_eV": {"r²SCAN": 1.13}}, {"hop": 3, "between_forms": ["G", "D"], "atoms_that_move_A": [["Cu", 1.6], ["Al", 1.44], ["Al", 1.4], ["Al", 1.08]], "Cu_at_the_top": {"height_A": 0.0, "neighbours_A": {"Al": [2.25, 2.27, 2.41, 2.49, 2.49, 2.84, 2.85], "Cu": [2.74, 2.74]}, "next_atom_beyond_those_A": 3.28, "Voronoi_volume_A3": 13.1}, "top_over_its_two_ends_eV": {"r²SCAN": [0.16, 0.77]}, "top_over_the_lowest_form_eV": {"r²SCAN": 1.15}}, {"hop": 4, "between_forms": ["D", "F"], "atoms_that_move_A": [["Cu", 2.05], ["Al", 1.85], ["Al", 1.14], ["Al", 1.1]], "Cu_at_the_top": {"height_A": 0.0, "neighbours_A": {"Al": [2.26, 2.26, 2.38, 2.48, 2.48], "Cu": [2.7, 2.7]}, "next_atom_beyond_those_A": 2.98, "Voronoi_volume_A3": 13.2}, "top_over_its_two_ends_eV": {"r²SCAN": [0.81, 0.36]}, "top_over_the_lowest_form_eV": {"r²SCAN": 1.19}}, {"hop": 5, "between_forms": ["I", "H"], "atoms_that_move_A": [["Cu", 2.9]], "Cu_at_the_top": {"height_A": 3.3, "neighbours_A": {"Al": [2.22, 2.26, 2.3, 2.41, 2.69], "Cu": [2.5, 2.67]}, "next_atom_beyond_those_A": 2.95, "Voronoi_volume_A3": 13.0}, "top_over_its_two_ends_eV": {"r²SCAN": [0.6, 0.66]}, "top_over_the_lowest_form_eV": {"r²SCAN": 1.7}}, {"hop": 6, "between_forms": ["A", "H"], "atoms_that_move_A": [["Cu", 2.5], ["Cu", 2.47], ["Al", 0.99]], "Cu_at_the_top": {"height_A": 2.69, "neighbours_A": {"Al": [2.23, 2.25, 2.4, 2.51, 2.51], "Cu": [2.36]}, "next_atom_beyond_those_A": 2.78, "Voronoi_volume_A3": 12.8}, "top_over_its_two_ends_eV": {"r²SCAN": [1.72, 0.69]}, "top_over_the_lowest_form_eV": {"r²SCAN": 1.72}}, {"hop": 7, "between_forms": ["A", "J"], "atoms_that_move_A": [["Cu", 3.45], ["Al", 1.4], ["Al", 0.95]], "Cu_at_the_top": {"height_A": 1.21, "neighbours_A": {"Al": [2.27, 2.3, 2.31, 2.52, 2.66, 2.75], "Cu": [2.62, 2.69]}, "next_atom_beyond_those_A": 3.1, "Voronoi_volume_A3": 13.4}, "top_over_its_two_ends_eV": {"r²SCAN": [1.77, 0.61]}, "top_over_the_lowest_form_eV": {"r²SCAN": 1.77}}, {"hop": 8, "between_forms": ["J", "I"], "atoms_that_move_A": [["Cu", 2.65], ["Al", 1.64]], "Cu_at_the_top": {"height_A": 3.17, "neighbours_A": {"Al": [2.35, 2.49, 2.51, 2.6, 2.61], "Cu": [2.44, 2.45]}, "next_atom_beyond_those_A": 3.25, "Voronoi_volume_A3": 14.9}, "top_over_its_two_ends_eV": {"r²SCAN": [0.63, 0.69]}, "top_over_the_lowest_form_eV": {"r²SCAN": 1.79}}], "lowest_route_along_[001]": {"hops_in_a_repeat": 4, "repeat_A": {"[001]": 4.8, "[1-30]": 0.0}, "highest_hop": 4, "migration_barrier_eV": {"r²SCAN": 1.19, "PBEsol": 1.13, "RPBE": 1.0}}, "lowest_route_along_[1-30]": {"hops_in_a_repeat": 4, "repeat_A": {"[001]": 2.4, "[1-30]": 9.49}, "highest_hop": 8, "migration_barrier_eV": {"r²SCAN": 1.79, "PBEsol": 1.76, "RPBE": 1.51}}}], "result": {"in the perfect crystal": {"migration_barrier_eV": {"r²SCAN": 0.74, "PBEsol": 0.68, "RPBE": 0.6}}, "along [001]": {"migration_barrier_eV": {"r²SCAN": 1.19, "PBEsol": 1.13, "RPBE": 1.0}}, "along [1-30]": {"migration_barrier_eV": {"r²SCAN": 1.79, "PBEsol": 1.76, "RPBE": 1.51}}, "segregation_energy_eV_negative_if_bound": {"r²SCAN": -1.09, "PBEsol": -1.01, "RPBE": -0.91}, "easiest_top_over_the_lowest_state_in_the_perfect_crystal_eV": {"r²SCAN": 0.1, "PBEsol": 0.11, "RPBE": 0.08}, "easiest_direction_less_the_perfect_crystal_eV": {"r²SCAN": 0.44, "PBEsol": 0.44, "RPBE": 0.4}, "agreement": "The methods agree on the sign. In r²SCAN, PBEsol and RPBE the migration barrier is higher along the boundary. They span 0.04 eV, or 9% of the largest.", "with_the_segregation_energy_counted": {"about": "That difference plus the segregation energy is the change in the activation energy of the flux that this defect carries, while it's dilute and in equilibrium with the perfect crystal. A strongly bound one soon fills its sites, and then gains less. Another defect may carry more.", "easiest_direction_less_the_perfect_crystal_eV": {"r²SCAN": -0.64, "PBEsol": -0.57, "RPBE": -0.52}, "agreement": "The methods agree on the sign. In r²SCAN, PBEsol and RPBE that flux has a lower activation energy along the boundary. They span 0.12 eV, or 19% of the largest."}, "log10_rates": {"about": "The common logarithm of (kT/h) exp(−E/kT), per second, with that migration barrier as E. The prefactor is assumed, and entropies and correlation are left out, so it may be off by a few powers of ten. It's for a defect that is already there.", "at_100_C": {"easiest direction": {"r²SCAN": -3.2, "PBEsol": -2.4, "RPBE": -0.6, "spread": 2.6}, "perfect crystal": {"r²SCAN": 2.9, "PBEsol": 3.7, "RPBE": 4.8, "spread": 1.9}}, "at_400_C": {"easiest direction": {"r²SCAN": 4.2, "PBEsol": 4.7, "RPBE": 5.7, "spread": 1.5}, "perfect crystal": {"r²SCAN": 7.6, "PBEsol": 8.1, "RPBE": 8.7, "spread": 1.1}}}}, "structures": {"of": "the Cu interstitial, at the boundary, relaxed in r²SCAN", "cell_A": [[9.5995, 0.0, 0.0], [-2.3999, 9.4891, 0.0], [0.0, 0.0, 26.7024]], "boundary_at_z_A": 13.35, "symbols": "Al Al Al Al Al Al Al Al Al Al Al Al Al Al Al Al Cu Cu Cu Cu Cu Cu Cu Cu Cu Cu Cu Cu Al Al Al Al Al Al Al Al Al Al Al Al Al Al Al Al Al Al Al Al Al Al Al Al Al Al Al Al Al Al Al Al Al Al Al Al Al Al Al Al Al Al Al Al Al Al Al Al Al Al Al Al Al Al Al Al Al Al Al Al Al Al Al Al Al Al Al Al Al Al Al Al Al Al Al Al Al Al Al Al Al Al Al Al Al Al Al Al Al Al Al Al Al Al Al Al Cu Cu Cu Cu Cu Cu Cu Cu Cu Cu Cu Cu Cu Cu Cu Cu Cu Cu Cu Cu Cu Cu Cu Cu Cu Cu Cu Cu Cu Cu Cu Cu Cu Cu Cu Cu Cu Cu Cu Cu Cu Cu Cu Cu Cu", "lowest_form_A": [[4.8, 6.38, 0.0], [4.8, 3.39, 0.0], [2.4, 5.23, 0.0], [2.4, 8.3, 0.0], [4.8, 8.8, 1.51], [2.4, 2.55, 1.64], [2.4, 2.55, 25.06], [4.8, 8.8, 25.19], [9.6, 6.38, 0.0], [9.6, 3.39, 0.0], [7.2, 5.23, 0.0], [7.2, 8.3, 0.0], [9.6, 8.8, 1.51], [7.2, 2.55, 1.64], [7.2, 2.55, 25.06], [9.6, 8.8, 25.19], [1.2, 1.06, 0.0], [3.6, 1.06, 0.0], [5.97, 4.74, 1.99], [3.63, 4.74, 1.99], [3.63, 4.74, 24.72], [5.97, 4.74, 24.72], [6.0, 1.06, 0.0], [8.4, 1.06, 0.0], [10.77, 4.74, 1.99], [8.43, 4.74, 1.99], [8.43, 4.74, 24.72], [10.77, 4.74, 24.72], [4.8, 0.74, 2.24], [2.4, 6.95, 2.27], [4.79, 3.12, 3.51], [4.8, 6.31, 3.61], [2.4, 1.32, 4.08], [2.4, 4.51, 4.21], [2.39, 6.95, 5.38], [4.8, 0.61, 5.46], [4.77, 5.1, 5.99], [4.78, 8.32, 6.04], [2.39, 1.21, 7.3], [2.39, 4.42, 7.36], [2.38, 8.91, 7.88], [4.78, 2.56, 7.96], [4.76, 5.01, 9.1], [4.78, 8.19, 9.27], [2.38, 3.22, 9.73], [2.38, 6.35, 9.84], [4.74, 2.57, 11.0], [2.31, 8.72, 11.09], [4.76, 6.9, 11.7], [2.38, 0.75, 11.89], [2.37, 3.16, 13.36], [2.36, 6.09, 13.35], [4.97, 4.04, 13.31], [4.95, 1.16, 13.34], [2.38, 0.73, 14.84], [4.76, 6.87, 15.03], [2.31, 8.7, 15.63], [4.75, 2.49, 15.67], [2.38, 6.3, 16.86], [2.38, 3.18, 16.96], [4.78, 8.14, 17.46], [4.76, 4.96, 17.58], [4.78, 2.52, 18.75], [2.37, 8.85, 18.84], [2.39, 4.38, 19.35], [2.39, 1.18, 19.42], [4.79, 8.26, 20.67], [4.78, 5.06, 20.72], [4.8, 0.58, 21.25], [2.39, 6.92, 21.33], [2.4, 4.48, 22.49], [2.4, 1.29, 22.63], [4.8, 6.3, 23.09], [4.8, 3.11, 23.19], [2.4, 6.94, 24.43], [4.8, 0.72, 24.46], [9.6, 0.74, 2.24], [7.2, 6.95, 2.27], [9.6, 3.12, 3.51], [9.6, 6.32, 3.6], [7.2, 1.32, 4.07], [7.2, 4.51, 4.2], [7.19, 6.96, 5.36], [9.6, 0.61, 5.45], [9.61, 5.1, 5.99], [9.6, 8.32, 6.04], [7.19, 1.22, 7.29], [7.19, 4.5, 7.22], [7.19, 8.92, 7.88], [9.59, 2.56, 7.96], [9.59, 5.02, 9.11], [9.58, 8.2, 9.26], [7.18, 3.29, 9.52], [7.18, 6.42, 9.77], [9.61, 2.57, 11.02], [7.26, 8.74, 11.1], [9.59, 6.94, 11.72], [7.18, 0.27, 11.74], [7.18, 2.81, 14.31], [7.18, 6.03, 13.34], [9.39, 4.07, 13.31], [9.43, 1.15, 13.35], [7.18, 0.29, 15.04], [9.59, 6.91, 14.99], [7.25, 8.71, 15.63], [9.61, 2.51, 15.67], [7.18, 6.35, 16.91], [7.18, 3.16, 17.08], [9.58, 8.15, 17.45], [9.59, 4.97, 17.57], [9.59, 2.53, 18.75], [7.19, 8.86, 18.84], [7.19, 4.42, 19.41], [7.19, 1.17, 19.45], [9.59, 8.27, 20.65], [9.6, 5.06, 20.71], [9.6, 0.58, 21.25], [7.19, 6.92, 21.34], [7.2, 4.48, 22.5], [7.2, 1.29, 22.63], [9.6, 6.3, 23.09], [9.6, 3.11, 23.19], [7.2, 6.94, 24.43], [9.6, 0.72, 24.46], [5.99, 8.58, 3.78], [3.6, 8.57, 3.78], [1.2, 2.85, 5.73], [3.59, 2.84, 5.74], [3.58, 6.68, 7.62], [5.98, 6.7, 7.58], [3.57, 0.94, 9.57], [1.19, 0.95, 9.57], [3.55, 4.73, 11.42], [1.2, 4.74, 11.42], [6.01, 8.32, 13.38], [3.55, 8.33, 13.38], [1.2, 4.7, 15.26], [3.56, 4.68, 15.26], [1.19, 0.9, 17.15], [3.57, 0.9, 17.15], [5.98, 6.63, 19.11], [3.58, 6.62, 19.09], [3.59, 2.81, 20.98], [1.2, 2.82, 20.98], [3.6, 8.55, 22.92], [6.0, 8.55, 22.92], [10.79, 8.57, 3.79], [8.4, 8.58, 3.78], [5.99, 2.84, 5.72], [8.4, 2.84, 5.72], [8.39, 6.7, 7.58], [10.78, 6.67, 7.61], [8.38, 0.94, 9.56], [5.98, 0.94, 9.56], [8.36, 4.82, 11.28], [5.99, 4.82, 11.27], [10.77, 8.45, 13.36], [8.38, 8.44, 13.36], [5.99, 4.73, 15.39], [8.36, 4.75, 15.39], [5.98, 0.87, 17.2], [8.38, 0.88, 17.2], [10.78, 6.62, 19.08], [8.39, 6.63, 19.11], [8.4, 2.81, 20.98], [5.99, 2.82, 20.98], [8.4, 8.55, 22.92], [10.79, 8.55, 22.92], [-2.44, 2.68, 11.9]], "top_of_the_easiest_route_A": [[4.8, 6.38, 0.0], [4.8, 3.39, 0.0], [2.4, 5.23, 0.0], [2.4, 8.3, 0.0], [4.8, 8.8, 1.51], [2.4, 2.55, 1.64], [2.4, 2.55, 25.06], [4.8, 8.8, 25.19], [9.6, 6.38, 0.0], [9.6, 3.39, 0.0], [7.2, 5.23, 0.0], [7.2, 8.3, 0.0], [9.6, 8.8, 1.51], [7.2, 2.55, 1.64], [7.2, 2.55, 25.06], [9.6, 8.8, 25.19], [1.2, 1.06, 0.0], [3.6, 1.06, 0.0], [5.97, 4.74, 1.99], [3.63, 4.74, 1.99], [3.63, 4.74, 24.72], [5.97, 4.74, 24.72], [6.0, 1.06, 0.0], [8.4, 1.06, 0.0], [10.77, 4.74, 1.99], [8.43, 4.74, 1.99], [8.43, 4.74, 24.72], [10.77, 4.74, 24.72], [4.8, 0.73, 2.24], [2.4, 6.95, 2.27], [4.79, 3.12, 3.52], [4.8, 6.31, 3.61], [2.39, 1.31, 4.07], [2.4, 4.49, 4.21], [2.39, 6.94, 5.36], [4.79, 0.59, 5.46], [4.79, 5.07, 5.98], [4.79, 8.29, 6.04], [2.37, 1.2, 7.29], [2.39, 4.41, 7.33], [2.37, 8.9, 7.87], [4.77, 2.55, 7.96], [4.8, 4.98, 9.12], [4.77, 8.23, 9.15], [2.38, 3.18, 9.71], [2.4, 6.38, 9.78], [4.72, 2.52, 11.08], [2.35, 8.74, 11.09], [4.78, 7.05, 11.52], [2.29, 0.66, 11.79], [2.5, 3.19, 13.35], [2.37, 6.16, 13.35], [4.75, 5.1, 13.35], [4.47, 0.96, 13.36], [2.29, 0.65, 14.92], [4.77, 7.05, 15.18], [2.35, 8.74, 15.62], [4.72, 2.52, 15.63], [2.39, 6.38, 16.93], [2.38, 3.18, 17.0], [4.77, 8.23, 17.56], [4.79, 4.98, 17.59], [4.77, 2.55, 18.74], [2.37, 8.9, 18.84], [2.39, 4.41, 19.38], [2.37, 1.2, 19.42], [4.79, 8.29, 20.66], [4.79, 5.07, 20.72], [4.79, 0.6, 21.25], [2.38, 6.94, 21.35], [2.4, 4.49, 22.49], [2.39, 1.3, 22.63], [4.8, 6.3, 23.09], [4.8, 3.12, 23.19], [2.4, 6.95, 24.43], [4.8, 0.73, 24.46], [9.6, 0.73, 2.24], [7.2, 6.95, 2.27], [9.59, 3.12, 3.51], [9.6, 6.31, 3.61], [7.2, 1.31, 4.07], [7.2, 4.49, 4.21], [7.19, 6.94, 5.36], [9.59, 0.6, 5.46], [9.58, 5.07, 5.98], [9.59, 8.29, 6.04], [7.17, 1.2, 7.3], [7.19, 4.4, 7.34], [7.17, 8.9, 7.87], [9.57, 2.55, 7.96], [9.59, 4.99, 9.11], [9.56, 8.21, 9.19], [7.19, 3.19, 9.73], [7.19, 6.34, 9.81], [9.61, 2.55, 11.12], [7.11, 8.73, 11.09], [9.54, 6.99, 11.58], [7.1, 0.75, 11.88], [7.89, 3.08, 13.35], [7.24, 6.12, 13.35], [9.74, 4.79, 13.35], [9.64, 1.1, 13.35], [7.1, 0.75, 14.83], [9.53, 6.99, 15.13], [7.11, 8.73, 15.62], [9.61, 2.55, 15.59], [7.19, 6.34, 16.89], [7.18, 3.19, 16.98], [9.57, 8.21, 17.51], [9.58, 4.99, 17.6], [9.56, 2.55, 18.74], [7.16, 8.9, 18.84], [7.19, 4.4, 19.36], [7.17, 1.2, 19.4], [9.59, 8.29, 20.67], [9.58, 5.07, 20.72], [9.59, 0.6, 21.25], [7.18, 6.94, 21.34], [7.2, 4.49, 22.49], [7.19, 1.31, 22.63], [9.6, 6.31, 23.09], [9.59, 3.12, 23.19], [7.2, 6.95, 24.43], [9.6, 0.73, 24.46], [5.99, 8.56, 3.79], [3.6, 8.57, 3.78], [1.19, 2.83, 5.73], [3.58, 2.83, 5.72], [3.58, 6.65, 7.58], [5.98, 6.65, 7.6], [3.55, 0.92, 9.55], [1.15, 0.92, 9.54], [3.58, 4.76, 11.32], [1.25, 4.76, 11.29], [5.92, 8.43, 13.35], [3.54, 8.41, 13.35], [1.24, 4.76, 15.42], [3.57, 4.76, 15.39], [1.15, 0.92, 17.16], [3.55, 0.92, 17.16], [5.98, 6.64, 19.1], [3.58, 6.65, 19.13], [3.58, 2.82, 20.98], [1.19, 2.83, 20.98], [3.6, 8.56, 22.92], [5.99, 8.56, 22.92], [10.79, 8.57, 3.78], [8.4, 8.56, 3.78], [5.99, 2.83, 5.73], [8.38, 2.83, 5.73], [8.38, 6.66, 7.59], [10.78, 6.66, 7.59], [8.35, 0.94, 9.59], [5.96, 0.94, 9.57], [8.39, 4.74, 11.36], [6.03, 4.7, 11.39], [10.71, 8.31, 13.35], [8.32, 8.39, 13.35], [6.02, 4.7, 15.32], [8.39, 4.74, 15.35], [5.96, 0.93, 17.13], [8.35, 0.94, 17.12], [10.78, 6.65, 19.12], [8.38, 6.66, 19.11], [8.38, 2.82, 20.98], [5.99, 2.83, 20.97], [8.4, 8.56, 22.92], [10.79, 8.57, 22.92], [-3.96, 2.89, 13.36]]}, "run_times": ["search for forms and paths on the learned potential PET-MAD (169 atoms): 12,453 s on 16 vCPUs (AMD EPYC).", "r²SCAN relaxations of forms, paths and saddles in the DFT code, 24 runs (97 to 169 atoms): 126 to 2,591 s each on 8 vCPUs (AMD EPYC, Intel Xeon).", "search for forms and paths on the learned potential PET-MAD, 7 runs (97 to 169 atoms): 2 to 1,369 s each on 8 vCPUs (AMD EPYC, Intel Xeon).", "r²SCAN single point, with a search for lower electronic states, in the DFT code, 19 runs (168 to 169 atoms): 28 to 38 s each on one H100.", "PBEsol stresses of the perfect crystal, for its lattice, in the DFT code (6 atoms): 51 s on 16 vCPUs (AMD EPYC).", "PBEsol single point, with a search for lower electronic states, in the DFT code, 6 runs (168 to 169 atoms): 17 to 24 s each on one H100.", "RPBE stresses of the perfect crystal, for its lattice, in the DFT code (6 atoms): 49 s on 16 vCPUs (AMD EPYC).", "RPBE single point, with a search for lower electronic states, in the DFT code, 6 runs (168 to 169 atoms): 18 to 23 s each on one H100.", "r²SCAN single point, with a search for lower electronic states, in the DFT code, 4 runs (96 to 97 atoms): 247 to 395 s each on 8 vCPUs (AMD EPYC).", "PBEsol single point, with a search for lower electronic states, in the DFT code, 3 runs (96 to 97 atoms): 120 to 153 s each on 8 vCPUs (AMD EPYC, Intel Xeon).", "RPBE single point, with a search for lower electronic states, in the DFT code, 3 runs (96 to 97 atoms): 129 to 206 s each on 8 vCPUs (AMD EPYC, Intel Xeon)."]}